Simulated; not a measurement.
{"series": "Wet etching of Si(OH)₃–SiH₃ by F⁻", "what_changes": "the number of explicit waters", "about": "These values are gathered from the members' own records, and the series may have further members that aren't given here. A pair of members is compared in the methods that have both. The methods disagree on it if two put it in opposite orders, each by more than any stated margin, and it's otherwise too close to tell if one is within that margin. Signs are counted likewise. A percentage is null where the mean size is within the margin. Agreement between methods doesn't show that they're right.", "quantities": [{"quantity": "the free-energy barrier at 25 °C, in kJ/mol, as the largest rise from the separate reactants, their complex or an intermediate", "methods_and_checks": ["Each cluster is a free molecule, whose name gives the bond that breaks after a dash, or as atoms 1 and 2 of its SMILES, and one step's rate isn't a film's etch rate. The functionals' values are def2-TZVPD single points by PySCF 2.15.1, in SMD water unless another continuum is named, on B3LYP-D4's structures, which a learned potential proposed, and with B3LYP-D4's vibrations. Any CCSD(T) is Psi4 1.11's DLPNO, with MP2's correction to the basis limit and ωB97M-V's solvation. The separate reactants are the cluster alone, and the etchant with its waters, each at 1 mol/L but for water, which is pure. Every method's barrier is along the path whose top is the lowest found by ωB97M-V, though it may start from a minimum beside that path, and every method's highest free energy is on that same path, which needn't be the lowest by the other methods. These calculations missed their check against measurements. ωB97M-V's barriers are 13 kJ/mol (17%) off on average for molecules in water, and order 49 of 53 clearly different pairs rightly, but its differences are about as far off as the measured ones are large. Against films' etch rates it's 27 kJ/mol (30%) off for Si, Ge and their compounds, and 44 (54%) too low for metals' oxides. It orders only 24 of 35 clear pairs of films rightly, and wrongly makes nitride faster than silica in dilute HF, and Ge slower than Si in H₂O₂.", {"for": ["no further water molecules", "1 further water molecule"], "about": "The continuum alone hydrates a small ion too weakly, so with few waters the separate reactants lie too high, by tens of kJ/mol where there are none, and the levels above them are too low. The barrier can still be much higher, with so little water to carry a proton or hydrate the group that leaves."}], "members": [{"member": "no further water molecules", "note": "Associative.", "ωB97M-V": 17.5, "PBE0-D3(BJ)": 27.4, "r²SCAN-D4": 24.4, "LC-ωPBE-D3(BJ)": 23.3, "CCSD(T)": 20.8, "ωB97M-V in C-PCM": 18.1}, {"member": "1 further water molecule", "note": "Associative.", "ωB97M-V": 15.8, "PBE0-D3(BJ)": 27.8, "r²SCAN-D4": 23.3, "LC-ωPBE-D3(BJ)": 31.5, "CCSD(T)": 19.7, "ωB97M-V in C-PCM": 19.7}, {"member": "2 further water molecules", "note": "Associative. Its record lists a doubt.", "ωB97M-V": 35.0, "PBE0-D3(BJ)": 43.7, "r²SCAN-D4": 42.6, "LC-ωPBE-D3(BJ)": 59.2, "CCSD(T)": 40.7, "ωB97M-V in C-PCM": 35.6}, {"member": "3 further water molecules", "note": "Associative.", "ωB97M-V": 46.8, "PBE0-D3(BJ)": 51.3, "r²SCAN-D4": 46.4, "LC-ωPBE-D3(BJ)": 71.0, "CCSD(T)": 55.3, "ωB97M-V in C-PCM": 39.3}, {"member": "4 further water molecules", "note": "Associative.", "ωB97M-V": 58.5, "PBE0-D3(BJ)": 61.6, "r²SCAN-D4": 56.2, "LC-ωPBE-D3(BJ)": 83.8, "CCSD(T)": 68.6, "ωB97M-V in C-PCM": 46.8}, {"member": "6 further water molecules", "note": "Associative.", "ωB97M-V": 58.4, "PBE0-D3(BJ)": 58.9, "r²SCAN-D4": 57.6, "LC-ωPBE-D3(BJ)": 81.7, "ωB97M-V in C-PCM": 43.3}], "agreement": {"margin": 4.0, "all methods": {"on_each_member's_sign": {"agree": 6, "disagree": 0}, "on_each_pair's_order": {"agree": 11, "disagree": 0, "too_close_to_tell": 4}}, "PBE0-D3(BJ) against ωB97M-V": {"on_each_member's_sign": {"agree": 6, "disagree": 0}, "on_each_pair's_order": {"agree": 13, "disagree": 0, "too_close_to_tell": 2}, "mean_difference": 6.45, "mean_absolute_difference_as_percent_of_the_mean_size": 16.7, "mean_absolute_difference_in_changes_between_members_as_percent_of_their_mean_size": 23.6}, "r²SCAN-D4 against ωB97M-V": {"on_each_member's_sign": {"agree": 6, "disagree": 0}, "on_each_pair's_order": {"agree": 12, "disagree": 0, "too_close_to_tell": 3}, "mean_difference": 3.08, "mean_absolute_difference_as_percent_of_the_mean_size": 11.0, "mean_absolute_difference_in_changes_between_members_as_percent_of_their_mean_size": 23.5}, "LC-ωPBE-D3(BJ) against ωB97M-V": {"on_each_member's_sign": {"agree": 6, "disagree": 0}, "on_each_pair's_order": {"agree": 13, "disagree": 0, "too_close_to_tell": 2}, "mean_difference": 19.8, "mean_absolute_difference_as_percent_of_the_mean_size": 51.1, "mean_absolute_difference_in_changes_between_members_as_percent_of_their_mean_size": 35.6}, "ωB97M-V in C-PCM against ωB97M-V": {"on_each_member's_sign": {"agree": 6, "disagree": 0}, "on_each_pair's_order": {"agree": 11, "disagree": 0, "too_close_to_tell": 4}, "mean_difference": -4.87, "mean_absolute_difference_as_percent_of_the_mean_size": 17.0, "mean_absolute_difference_in_changes_between_members_as_percent_of_their_mean_size": 40.2}, "CCSD(T) against ωB97M-V": {"on_each_member's_sign": {"agree": 5, "disagree": 0}, "on_each_pair's_order": {"agree": 9, "disagree": 0, "too_close_to_tell": 1}, "mean_difference": 6.3, "mean_absolute_difference_as_percent_of_the_mean_size": 18.1, "mean_absolute_difference_in_changes_between_members_as_percent_of_their_mean_size": 15.9}}}, {"quantity": "the path's highest free energy above the separate reactants at 25 °C, in kJ/mol", "methods_and_checks": ["Each cluster is a free molecule, whose name gives the bond that breaks after a dash, or as atoms 1 and 2 of its SMILES, and one step's rate isn't a film's etch rate. The functionals' values are def2-TZVPD single points by PySCF 2.15.1, in SMD water unless another continuum is named, on B3LYP-D4's structures, which a learned potential proposed, and with B3LYP-D4's vibrations. Any CCSD(T) is Psi4 1.11's DLPNO, with MP2's correction to the basis limit and ωB97M-V's solvation. The separate reactants are the cluster alone, and the etchant with its waters, each at 1 mol/L but for water, which is pure. Every method's barrier is along the path whose top is the lowest found by ωB97M-V, though it may start from a minimum beside that path, and every method's highest free energy is on that same path, which needn't be the lowest by the other methods. These calculations missed their check against measurements. ωB97M-V's barriers are 13 kJ/mol (17%) off on average for molecules in water, and order 49 of 53 clearly different pairs rightly, but its differences are about as far off as the measured ones are large. Against films' etch rates it's 27 kJ/mol (30%) off for Si, Ge and their compounds, and 44 (54%) too low for metals' oxides. It orders only 24 of 35 clear pairs of films rightly, and wrongly makes nitride faster than silica in dilute HF, and Ge slower than Si in H₂O₂.", {"for": ["no further water molecules", "1 further water molecule"], "about": "The continuum alone hydrates a small ion too weakly, so with few waters the separate reactants lie too high, by tens of kJ/mol where there are none, and the levels above them are too low. The barrier can still be much higher, with so little water to carry a proton or hydrate the group that leaves."}], "members": [{"member": "no further water molecules", "ωB97M-V": -23.4, "PBE0-D3(BJ)": -19.7, "r²SCAN-D4": -30.1, "LC-ωPBE-D3(BJ)": -15.6, "CCSD(T)": -21.6, "ωB97M-V in C-PCM": -22.1}, {"member": "1 further water molecule", "ωB97M-V": 1.4, "PBE0-D3(BJ)": 8.7, "r²SCAN-D4": -0.7, "LC-ωPBE-D3(BJ)": 20.6, "CCSD(T)": 5.3, "ωB97M-V in C-PCM": 1.3}, {"member": "2 further water molecules", "ωB97M-V": 35.0, "PBE0-D3(BJ)": 40.4, "r²SCAN-D4": 34.7, "LC-ωPBE-D3(BJ)": 59.2, "CCSD(T)": 40.7, "ωB97M-V in C-PCM": 29.7}, {"member": "3 further water molecules", "ωB97M-V": 46.8, "PBE0-D3(BJ)": 51.3, "r²SCAN-D4": 46.4, "LC-ωPBE-D3(BJ)": 71.0, "CCSD(T)": 55.3, "ωB97M-V in C-PCM": 39.3}, {"member": "4 further water molecules", "ωB97M-V": 58.5, "PBE0-D3(BJ)": 61.6, "r²SCAN-D4": 56.2, "LC-ωPBE-D3(BJ)": 83.8, "CCSD(T)": 68.6, "ωB97M-V in C-PCM": 46.8}, {"member": "6 further water molecules", "ωB97M-V": 58.4, "PBE0-D3(BJ)": 58.9, "r²SCAN-D4": 57.6, "LC-ωPBE-D3(BJ)": 81.7, "ωB97M-V in C-PCM": 43.3}], "agreement": {"margin": 4.0, "all methods": {"on_each_member's_sign": {"agree": 5, "disagree": 0, "too_close_to_tell": 1}, "on_each_pair's_order": {"agree": 13, "disagree": 0, "too_close_to_tell": 2}}, "PBE0-D3(BJ) against ωB97M-V": {"on_each_member's_sign": {"agree": 5, "disagree": 0, "too_close_to_tell": 1}, "on_each_pair's_order": {"agree": 14, "disagree": 0, "too_close_to_tell": 1}, "mean_difference": 4.08, "mean_absolute_difference_as_percent_of_the_mean_size": 11.0, "mean_absolute_difference_in_changes_between_members_as_percent_of_their_mean_size": 7.0}, "r²SCAN-D4 against ωB97M-V": {"on_each_member's_sign": {"agree": 5, "disagree": 0, "too_close_to_tell": 1}, "on_each_pair's_order": {"agree": 14, "disagree": 0, "too_close_to_tell": 1}, "mean_difference": -2.1, "mean_absolute_difference_as_percent_of_the_mean_size": 5.6, "mean_absolute_difference_in_changes_between_members_as_percent_of_their_mean_size": 6.6}, "LC-ωPBE-D3(BJ) against ωB97M-V": {"on_each_member's_sign": {"agree": 5, "disagree": 0, "too_close_to_tell": 1}, "on_each_pair's_order": {"agree": 14, "disagree": 0, "too_close_to_tell": 1}, "mean_difference": 20.7, "mean_absolute_difference_as_percent_of_the_mean_size": 55.5, "mean_absolute_difference_in_changes_between_members_as_percent_of_their_mean_size": 17.5}, "ωB97M-V in C-PCM against ωB97M-V": {"on_each_member's_sign": {"agree": 5, "disagree": 0, "too_close_to_tell": 1}, "on_each_pair's_order": {"agree": 13, "disagree": 0, "too_close_to_tell": 2}, "mean_difference": -6.4, "mean_absolute_difference_as_percent_of_the_mean_size": 18.3, "mean_absolute_difference_in_changes_between_members_as_percent_of_their_mean_size": 20.1}, "CCSD(T) against ωB97M-V": {"on_each_member's_sign": {"agree": 4, "disagree": 0, "too_close_to_tell": 1}, "on_each_pair's_order": {"agree": 10, "disagree": 0}, "mean_difference": 6.0, "mean_absolute_difference_as_percent_of_the_mean_size": 18.2, "mean_absolute_difference_in_changes_between_members_as_percent_of_their_mean_size": 10.1}}}]}